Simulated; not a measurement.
{"film": "amorphous Ga–Zn oxide (Ga:Zn = 2:1)", "defect": "an oxygen vacancy", "series": "Oxygen vacancies in amorphous Ga–Zn oxide (Ga:Zn = 2:1), from site to site", "method": "Plane-wave PAW DFT in our DFT code, at the one k-point (¼, ¼, ¼) and at the film's own fixed lattice. r²SCAN found the structures, with the middle of a smooth cutoff at 330 eV in the searches and then at 540 eV. HSE06, DD-PBE0 and HISS are single points at those structures, at 510 eV. DD-PBE0 has 1/ε∞ = 0.313 of exact exchange, by the film's calculated ε∞, and HISS is a double range-separated hybrid. An even number of electrons was relaxed without spin, and then tested for a lower magnetic state in r²SCAN, but in the hybrids only at saddles with a narrow gap. \"HSE06, relaxed\" is no single point, but has each structure converged again in HSE06. At each charge DFT relaxed starting structures about the site, and for a full shell that stayed there a learned potential proposed more. The lowest form at the site was taken, which needn't be the lowest in the cell. Where hops were searched, it then settled, step by step, into any lower minimum that it reaches with its electrons kept, either over less than 0.2 eV or, if that minimum is no hop away, by a way no higher than its lowest hop. Values are for the settled form unless they say otherwise. A vacancy lies at that O site of the perfect film which is left over when all O are matched to those by the least movement, so it can move while trapped electrons stay on some of the same metals. An ionised one often settles at another site, and its main level then includes that move. Annealing, which wasn't done, would let an ionised one find lower sites and the glass close up further about it, and so raise its levels. A hop moves an O or H by over 1.5 Å to another site, or changes what an H is bonded to. It keeps any trapped electrons at every minimum and saddle on its way, and in r²SCAN has a barrier back of at least 0.15 eV. Its barrier is r²SCAN's highest saddle over the start, with no zero-point energy or correction for images. Where it has several, those within 0.1 eV of that one were tested too, and some lower ones, as where its prefactor is large. Its rate adds the waiting time over any of them that lengthens the wait by a quarter or more in some method. An untested one may still be the slowest. A rate is along that one way, and counts no time in any minimum but the start. A hop's end may fall further. A single hop may be undone, so these aren't the activation energies of diffusion. Climbing-image nudged elastic bands (NEBs) ran towards the likeliest neighbouring minima. A saddle was sought at each hump, and any that converged was relaxed down both sides, until saddles, or NEBs with no hump, joined the two ends, or a few rounds had run. The lowest hops found are given, with each sort of end in turn. Rates are from harmonic transition-state theory with quantum modes and no thermal expansion, times Skodje and Truhlar's tunnelling factor for a parabolic barrier. A prefactor is one saddle's rate divided by exp(−barrier/kT), so it includes the zero-point energy, which the barrier leaves out. Every method's rate has r²SCAN's prefactor, in which any other mode within 15 cm⁻¹ of zero counts as 15. The modes are the whole cell's, at the lower cutoff. Structures and charges are r²SCAN's. In, Ga and Zn count as bonded to O within 2.65, 2.35 and 2.5 Å, and to H within 2.45, 2.2 and 2.25. A bond to O is broken or made if it passes that by 0.15 Å on both sides. Coordinates are in Å from the O, the vacant site, the H or the middle of two H.", "film's_making": "The film is modelled by 8 cubic, periodic and stoichiometric cells of 168 atoms, with no surface and no hydrogen of their own. A learned potential cooled each from a melt, at 10 K/ps from 1,900 to 700 K, at no pressure. r²SCAN relaxed the cells to zero pressure, though a cube keeps a shear stress of about 1 GPa, and aged them: it put a vacancy (neutral, and +2) or a proton at each O, or a hydride beside each metal atom, relaxed, undid that and relaxed again, and kept any form that was over 0.04 eV lower with no O–O or metal–metal bond. A wider search can still find lower ones. A sputtered or ALD film isn't made so, and its structure may differ.", "known_errors": "At 34 sites r²SCAN's search was repeated with twice the effort and another seed. Of their 50 lowest barriers, 37 stayed within 0.05 eV. The rest moved by a median of 24%, and three several-fold, mostly as the defect began in another form. At the full cutoff and with opposite finite differences, 12 hops' r²SCAN prefactors moved by 0.08 of a decade (root mean square; 20%), but the harmonic approximation itself wasn't tested. Converged again in cells eight times as large, in r²SCAN at the lower cutoff, 61 barriers moved by 0.10 eV (root mean square; 12% of their mean), and most where the defect rearranges the film widely. Nine more had saddles whose filled level lay over r²SCAN's conduction edge or within 0.3 eV of it, and at least four of those ionised. Even with their electrons kept at the defect, the nine fell by 25% on average (17% in HSE06 at those structures), and two by over 75%. At the same structures, 31 r²SCAN barriers differed in VASP by 0.05 eV (root mean square; 6%). Against the RPA at the same structures, 36 barriers of defects with H were on average 12% lower in r²SCAN, and 7 to 8% in HSE06 and DD-PBE0, while HISS's scattered by 12%. For 24 of bare vacancies, the root mean square difference was 5% in HSE06 and DD-PBE0, 10% in r²SCAN and 14% in HISS. ", "lab_check": "We found no measured barrier or rate that is known to be this defect's, so these values are unchecked. Models of films' anneals and transistors' drift that were built on like calculations have missed their tests against measurements.", "cell": {"atoms": "Ga48 Zn24 O96", "side_Å": 12.94, "film's_density_g/cm³": 5.08}, "site": "cell 8, site 160 (Ga2Zn), an O that was chosen at random, apart from its cell's others", "charges": [{"charge": "+2", "start": {"vacant_O_site_in_the_perfect_film": {"its_metals_(and_how_many_O_each_has)": "Ga at 1.84 Å (5 O), Ga at 1.85 Å (4 O), Zn at 1.89 Å (4 O)", "Bader_charge_e": -1.3, "electron's_potential_energy_over_the_mean_at_O_eV": 0.13}}, "search": "14 relaxations at neighbouring places, 40 NEBs and 48 saddles", "hops": [{"hop": "the vacancy moves", "saddles_on_the_way": 4, "at_the_highest": "a rearrangement on the way", "film's_change": {"furthest_move": "O by 1.97 Å", "move_over_0.5_Å": "7 O, 4 Ga and 5 Zn", "bonds_broken": "4 Ga–O and 3 Zn–O", "bonds_made": "4 Ga–O and 7 Zn–O"}, "saddle": {"its_unstable_mode_moves_most": "O", "moving_O's_metals": "Ga at 1.80 Å (4 O), Ga at 1.82 Å (4 O)", "atoms_within_3.5_Å_of_the_moving_O_xyz": "O 0.00 0.00 0.00; Ga -1.01 0.37 1.45; Ga 0.33 1.24 -1.29; Ga 2.10 -0.93 -0.73; O 1.26 -2.17 0.38; O 1.57 0.14 -2.16; O -1.57 2.12 1.00; O 0.16 0.92 2.78; O 1.53 2.49 -0.52; O -1.26 1.84 -2.01; Zn -0.28 -3.13 -0.34; O -2.49 -0.53 2.04; Zn 1.08 2.40 1.99; Ga -2.46 2.21 -0.67; O 3.44 0.13 0.12; Zn 1.09 -2.38 2.30", "imaginary_wavenumber_cm⁻¹": 50}, "end": {"metals_about_the_emptied_site": "Ga3"}, "end_over_the_start_eV": {"r²SCAN": 0.82, "HSE06": 0.94, "DD-PBE0": 1.05, "HISS": 1.25, "HSE06, relaxed": 0.94}, "barrier_eV": {"r²SCAN": 1.0, "HSE06": 1.08, "DD-PBE0": 1.15, "HISS": 1.29, "HSE06, relaxed": 1.05}, "barrier's_range_across_methods": {"eV": 0.29, "percent_of_their_mean": 26}, "zero-point_change_eV": -0.06, "other_saddles_that_slow_it": [{"over_r²SCAN's_highest_eV": {"r²SCAN": -0.03, "HSE06": -0.07, "DD-PBE0": -0.13, "HISS": -0.27}, "imaginary_wavenumber_cm⁻¹": 77, "zero-point_change_eV": 0.0, "prefactor_THz": {"100 °C": 12.0, "250 °C": 13.0, "400 °C": 14.0}}], "rates": {"100 °C": {"prefactor_THz": 110.0, "log10_of_the_rate_per_second": {"r²SCAN": -0.1, "HSE06": -0.9, "DD-PBE0": -1.5, "HISS": -3.3, "HSE06, relaxed": -0.4}, "range_in_decades": 3.2}, "250 °C": {"prefactor_THz": 86.0, "log10_of_the_rate_per_second": {"r²SCAN": 3.7, "HSE06": 3.1, "DD-PBE0": 2.8, "HISS": 1.5, "HSE06, relaxed": 3.5}, "range_in_decades": 2.2}, "400 °C": {"prefactor_THz": 78.0, "log10_of_the_rate_per_second": {"r²SCAN": 5.8, "HSE06": 5.4, "DD-PBE0": 5.1, "HISS": 4.2, "HSE06, relaxed": 5.6}, "range_in_decades": 1.5}}, "notes": ["In HISS there is little or no barrier back, so the end wouldn't last.", "Its rates count the other saddle given too, while the barrier and the prefactor beside them are those of r²SCAN's highest alone. A height over it is from single points at both saddles, as the search left them, with spin tested only at a narrow gap. Relaxed HSE06 takes HSE06's."]}, {"hop": "the vacancy moves", "saddles_on_the_way": 1, "film's_change": {"furthest_move": "O by 3.04 Å", "move_over_0.5_Å": "6 O, 1 Ga and 2 Zn", "bonds_broken": "3 Ga–O and 3 Zn–O", "bonds_made": "2 Ga–O and 3 Zn–O"}, "saddle": {"its_unstable_mode_moves_most": "O", "moving_O's_metals": "Ga at 1.81 Å (5 O), Zn at 1.82 Å (4 O)", "atoms_within_3.5_Å_of_the_moving_O_xyz": "O 0.00 0.00 0.00; Ga 1.09 0.35 1.40; Zn -0.01 0.43 -1.77; Zn -1.12 -1.73 1.58; O -0.32 1.65 2.02; O 0.40 -0.98 2.55; Ga -0.39 2.76 0.53; O 2.54 -0.94 0.97; O -2.57 -1.73 0.37; O 0.19 2.86 -1.24; O -1.68 0.96 -2.52; O 0.32 -3.05 0.88; O 1.95 -1.86 -1.79; O 1.48 0.99 -2.81; Ga 0.63 -3.16 -1.35; O 2.61 1.45 1.82", "imaginary_wavenumber_cm⁻¹": 114}, "end": {"metals_about_the_emptied_site": "Ga2Zn"}, "end_over_the_start_eV": {"r²SCAN": -0.37, "HSE06": -0.43, "DD-PBE0": -0.5, "HISS": -0.62, "HSE06, relaxed": -0.43}, "barrier_eV": {"r²SCAN": 1.1, "HSE06": 1.13, "DD-PBE0": 1.15, "HISS": 1.2, "HSE06, relaxed": 1.14}, "barrier's_range_across_methods": {"eV": 0.1, "percent_of_their_mean": 8}, "zero-point_change_eV": -0.01, "rates": {"100 °C": {"prefactor_THz": 3.8, "log10_of_the_rate_per_second": {"r²SCAN": -2.3, "HSE06": -2.7, "DD-PBE0": -2.9, "HISS": -3.6, "HSE06, relaxed": -2.8}, "range_in_decades": 1.3}, "250 °C": {"prefactor_THz": 3.8, "log10_of_the_rate_per_second": {"r²SCAN": 1.9, "HSE06": 1.7, "DD-PBE0": 1.5, "HISS": 1.0, "HSE06, relaxed": 1.6}, "range_in_decades": 0.9}, "400 °C": {"prefactor_THz": 3.9, "log10_of_the_rate_per_second": {"r²SCAN": 4.3, "HSE06": 4.1, "DD-PBE0": 4.0, "HISS": 3.6, "HSE06, relaxed": 4.1}, "range_in_decades": 0.7}}}, {"hop": "the vacancy moves", "saddles_on_the_way": 2, "film's_change": {"furthest_move": "O by 2.85 Å", "move_over_0.5_Å": "9 O, 3 Ga and 2 Zn", "bonds_broken": "4 Ga–O and 4 Zn–O", "bonds_made": "3 Ga–O and 4 Zn–O"}, "saddle": {"its_unstable_mode_moves_most": "Ga", "moving_O's_metals": "Ga at 1.83 Å (5 O), Zn at 1.98 Å (4 O), Ga at 2.11 Å (5 O)", "atoms_within_3.5_Å_of_the_moving_O_xyz": "O 0.00 0.00 0.00; Ga 0.93 -0.04 -1.57; Zn -0.73 0.97 1.56; Ga -1.94 -0.11 -0.82; O -0.91 -1.04 -2.11; O -2.21 1.28 0.37; O 2.17 -1.28 -0.91; Ga 1.38 -2.37 0.36; O 0.93 1.87 2.13; O -2.78 -1.63 0.24; O 2.14 1.56 -2.01; O -0.04 -3.35 -0.30; O -0.68 -1.61 2.92", "imaginary_wavenumber_cm⁻¹": 122}, "end": {"metals_about_the_emptied_site": "Ga2Zn"}, "end_over_the_start_eV": {"r²SCAN": -0.17, "HSE06": -0.22, "DD-PBE0": -0.28, "HISS": -0.39, "HSE06, relaxed": -0.23}, "barrier_eV": {"r²SCAN": 1.41, "HSE06": 1.5, "DD-PBE0": 1.55, "HISS": 1.63, "HSE06, relaxed": 1.51}, "barrier's_range_across_methods": {"eV": 0.21, "percent_of_their_mean": 14}, "zero-point_change_eV": -0.04, "rates": {"100 °C": {"prefactor_THz": 7.9, "log10_of_the_rate_per_second": {"r²SCAN": -6.2, "HSE06": -7.4, "DD-PBE0": -8.0, "HISS": -9.1, "HSE06, relaxed": -7.4}, "range_in_decades": 2.9}, "250 °C": {"prefactor_THz": 7.2, "log10_of_the_rate_per_second": {"r²SCAN": -0.8, "HSE06": -1.6, "DD-PBE0": -2.1, "HISS": -2.8, "HSE06, relaxed": -1.6}, "range_in_decades": 2.1}, "400 °C": {"prefactor_THz": 6.9, "log10_of_the_rate_per_second": {"r²SCAN": 2.3, "HSE06": 1.6, "DD-PBE0": 1.2, "HISS": 0.7, "HSE06, relaxed": 1.6}, "range_in_decades": 1.6}}}]}, {"charge": "0", "start": {"vacant_O_site_in_the_perfect_film": {"its_metals_(and_how_many_O_each_has)": "Ga at 1.84 Å (5 O), Ga at 1.85 Å (4 O), Zn at 1.89 Å (4 O)", "Bader_charge_e": -1.3, "electron's_potential_energy_over_the_mean_at_O_eV": 0.13}, "trapped_electrons": {"of_the_highest_filled_level": "Ga with 3 O has 18% (and gains 0.72 e), Zn with 3 O has 15% (and gains 0.29 e), Ga with 4 O has 9% (and gains 0.28 e)", "closest_of_those_metals": "Ga–Ga at 2.57 Å, against 2.81 in the perfect film"}}, "search": "15 relaxations at neighbouring places, 27 NEBs and 22 saddles", "ionising": "It can give electrons to the conduction band. In r²SCAN the lowest such way found has its top 1.21 eV over the start. That is only an upper bound, and has no rate, since the band lies well over its true edge at this k-point. That way is lower than any hop that was found at this charge, so in r²SCAN it would probably ionise first.", "hops": [{"hop": "the vacancy moves", "saddles_on_the_way": 1, "film's_change": {"furthest_move": "O by 2.92 Å", "move_over_0.5_Å": "1 O, 1 Zn and 1 Ga", "bonds_broken": "1 Ga–O and 2 Zn–O", "bonds_made": "2 Ga–O and 1 Zn–O"}, "saddle": {"its_unstable_mode_moves_most": "Zn", "moving_O's_metals": "Ga at 1.89 Å (4 O), Zn at 1.91 Å (4 O), Ga at 1.94 Å (4 O)", "atoms_within_3.5_Å_of_the_moving_O_xyz": "O 0.00 0.00 0.00; Ga -0.76 -1.48 0.90; Zn 1.77 0.53 0.46; Ga -0.82 0.72 -1.60; O -2.29 -1.64 -0.07; O -0.65 -0.83 -2.62; O -1.15 -1.07 2.65; O -2.72 0.89 -1.42; O 2.64 1.76 -0.71; O 0.15 -3.17 0.86; O 2.01 1.64 2.02; O 3.13 -1.13 0.47; Zn -1.66 -2.29 -1.82; Ga 1.97 -2.63 0.88; O 2.33 -0.53 -2.52", "imaginary_wavenumber_cm⁻¹": 121}, "end": {"trapped_electrons": {"of_the_highest_filled_level": "Ga with 3 O has 18% (and gains 0.73 e), Zn with 3 O has 12% (and gains 0.30 e), Zn with 3 O has 12% (and gains 0.26 e)", "closest_of_those_metals": "Ga–Zn at 2.66 Å, against 3.20 in the perfect film"}, "metals_about_the_emptied_site": "GaZn2"}, "end_over_the_start_eV": {"r²SCAN": -0.26, "HSE06": -0.23, "DD-PBE0": -0.24, "HISS": -0.26, "HSE06, relaxed": -0.24}, "barrier_eV": {"r²SCAN": 1.85, "HSE06": 2.23, "DD-PBE0": 2.55, "HISS": 2.83, "HSE06, relaxed": 2.21}, "barrier's_range_across_methods": {"eV": 0.98, "percent_of_their_mean": 42}, "zero-point_change_eV": -0.11, "rates": {"100 °C": {"prefactor_THz": 14000.0, "log10_of_the_rate_per_second": {"DD-PBE0": -18.3, "HSE06, relaxed": -13.6}, "range_in_decades": 4.7}, "250 °C": {"prefactor_THz": 9300.0, "log10_of_the_rate_per_second": {"DD-PBE0": -8.6, "HSE06, relaxed": -5.3}, "range_in_decades": 3.3}, "400 °C": {"prefactor_THz": 7700.0, "log10_of_the_rate_per_second": {"DD-PBE0": -3.2, "HSE06, relaxed": -0.6}, "range_in_decades": 2.6}}, "notes": ["At the saddle, in r²SCAN, HSE06 and HISS, the highest filled level lies over the conduction edge or within 0.3 eV of it, so in a larger cell the band may take its electrons.", "At the saddle, in DD-PBE0 and HISS, two electrons are unpaired, though the structure was found without spin.", "At the saddle, the program warns of gap_may_close in HSE06, DD-PBE0 and HISS.", "Its prefactor is unusually large, as the modes are much softer at the saddle. The harmonic rate may be too high."]}]}], "note_on_the_runs": "A run of rough relaxations has up to four, with the time of all and the steps of the longest.", "run_times": ["rough r²SCAN relaxations of a search, in our DFT code, 8 runs (167 atoms): 460 to 1,341 s each on 4 vCPUs (AMD EPYC, Intel Xeon).", "rough r²SCAN bands, with their saddles and descents, in our DFT code, 51 runs (167 atoms): 142 to 4,894 s each on 4 vCPUs (AMD EPYC, Intel Xeon).", "rough r²SCAN bands, with their saddles and descents, in our DFT code, 16 runs (167 atoms): 22 to 74 s each on one H100.", "r²SCAN saddle search and single point, in our DFT code, 4 runs (167 atoms): 207 to 820 s each on 8 vCPUs (AMD EPYC, Intel Xeon).", "single points in HSE06, DD-PBE0, HISS, with the search for lower states, in our DFT code, 6 runs (167 atoms): 40 to 234 s each on one H100.", "HSE06 saddle search and single point, in our DFT code, 2 runs (167 atoms): 26 to 54 s each on one H100.", "r²SCAN relaxation and single point, in our DFT code, 5 runs (167 atoms): 191 to 342 s each on 8 vCPUs (AMD EPYC).", "HSE06 relaxation and single point, in our DFT code, 2 runs (167 atoms): 421 to 918 s each on 16 vCPUs (AMD EPYC, Intel Xeon).", "the whole cell's rough r²SCAN force constants, by finite differences, in our DFT code, 4 runs (167 atoms): 4,641 to 12,426 s each on 16 vCPUs (AMD EPYC, Intel Xeon).", "HSE06 relaxation and single point, in our DFT code, 2 runs (167 atoms): 22 to 26 s each on one H100.", "the whole cell's rough r²SCAN force constants, by finite differences, in our DFT code, 3 runs (167 atoms): 169 to 214 s each on one H100.", "single points in HSE06, DD-PBE0, HISS, with the search for lower states, in our DFT code, 2 runs (167 atoms): 729 to 4,506 s each on 16 vCPUs (AMD EPYC, Intel Xeon).", "HSE06 saddle search and single point, in our DFT code, 2 runs (167 atoms): 1,024 to 1,062 s each on 16 vCPUs (AMD EPYC, Intel Xeon).", "single points in r²SCAN, HSE06, DD-PBE0, HISS, with the search for lower states, in our DFT code, 2 runs (167 atoms): 43 to 53 s each on one H100."]}